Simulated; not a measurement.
{"series": "Pairs of an interstitial Li with a defect on a site of Ga in wurtzite GaN, at the charge +1", "what_changes": "the partner", "about": "These values are gathered from the members' own records, and the series may have further members that aren't given here. A pair of members is compared in the methods that have both. The methods disagree on it if two put it in opposite orders, each by more than any stated margin, and it's otherwise too close to tell if one is within that margin. Signs are counted likewise. A percentage is null where the mean size is within the margin. Agreement between methods doesn't show that they're right.", "quantities": [{"quantity": "the relaxation volume with the Fermi level tied to the conduction band's edge, in Å³", "methods_and_checks": ["Plane-wave PAW DFT, from supercells' stresses, with each method on its own lattice. Against measurements, and as a share of their mean size, HSE06 missed the volumes of 12 dopants in Si, Ge, GaAs and diamond by 20% on average, the pressure shifts of 16 levels in Si, Ge, GaAs and InP by 19%, and the traceless dipoles of 6 defects in Si and diamond by 26%, with every clear sign right. Most of those levels' shifts are largely the band's own. No other host was checked, and so no oxide or nitride."], "members": [{"member": "B on a site of Ga", "HSE06": -2.2, "DD-r²SCAN": -1.9, "r²SCAN": -1.9}, {"member": "Ca on a site of Ga", "HSE06": 20.8, "DD-r²SCAN": 20.5, "r²SCAN": 20.5}, {"member": "Cd on a site of Ga", "HSE06": 19.0, "DD-r²SCAN": 18.9, "HSEsol": 18.1}, {"member": "Fe on a site of Ga", "HSE06": 12.0, "DD-r²SCAN": 12.0, "r²SCAN": 11.9}, {"member": "Li on a site of Ga", "HSE06": 13.4, "DD-r²SCAN": 13.3, "r²SCAN": 11.2, "HSEsol": 12.7}, {"member": "Mn on a site of Ga", "HSE06": 12.2, "DD-r²SCAN": 12.2, "r²SCAN": 12.1}], "agreement": {"margin": 0.7, "all methods": {"on_each_member's_sign": {"agree": 6, "disagree": 0}, "on_each_pair's_order": {"agree": 12, "disagree": 1, "too_close_to_tell": 2}}, "DD-r²SCAN against HSE06": {"on_each_member's_sign": {"agree": 6, "disagree": 0}, "on_each_pair's_order": {"agree": 14, "disagree": 0, "too_close_to_tell": 1}, "mean_difference": -0.0333, "mean_absolute_difference_as_percent_of_the_mean_size": 1.0, "mean_absolute_difference_in_changes_between_members_as_percent_of_their_mean_size": 2.5}, "r²SCAN against HSE06": {"on_each_member's_sign": {"agree": 5, "disagree": 0}, "on_each_pair's_order": {"agree": 7, "disagree": 1, "too_close_to_tell": 2}, "mean_difference": -0.48, "mean_absolute_difference_as_percent_of_the_mean_size": 5.0, "mean_absolute_difference_in_changes_between_members_as_percent_of_their_mean_size": 11.0}, "HSEsol against HSE06": {"on_each_member's_sign": {"agree": 2, "disagree": 0}, "on_each_pair's_order": {"agree": 1, "disagree": 0}, "mean_difference": -0.8, "mean_absolute_difference_as_percent_of_the_mean_size": 4.9, "mean_absolute_difference_in_changes_between_members_as_percent_of_their_mean_size": 3.6}}}]}